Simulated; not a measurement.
{"material": "Fm-3m BaO(100) on P2₁/c LaTaO₄(100)", "family": "junctions of semiconductors and insulators", "design": {"substrate": "LaTaO4", "film": "BaO", "fit": 1}, "method": "One abrupt interface between two stoichiometric slabs in vacuum, at 0 K, with the film strained to the substrate. Indices are on the axes of each space group's standard setting. Each crystal was relaxed beforehand in r²SCAN+rVV10 in VASP. The learned potential PET-MAD ranked its faces and endings, and with D3 chose the arrangement, and but for magnetic metals and some other magnets set the film's thinning and inner displacements and each slab's far face, which DFT holds as they are. r²SCAN+rVV10 in our DFT code (PAW, 480 eV, dipole correction) relaxed up to 6 Å on each side of the interface, and the same atoms of each slab alone, for up to three pairs of endings. The values are those of the pair with the highest work of separation less the cost of its two cuts, which is the potential's less what the bare slabs gain in DFT. Band edges are those of the unstrained bulk crystals in HSE06, plus any spin–orbit shift from r²SCAN in VASP, lined up by the atoms' potentials in each slab's middle, and followed to the interface along any field there.", "check_against_measurements": {"summary": "The valence offsets were compared with published measurements on 103 pairs, whatever face was measured, and the conduction offsets on 40, many of them derived from measured gaps. They were 0.91 and 0.93 eV off (root mean square). Half of the valence offsets were within 0.38 eV, but 19 missed by over 1 eV, and the worst by 3.9 eV. Sorted afterwards, those with a face that is said to be made neutral by a partly filled plane, or with a warning of a field, did no better than predicting no change, and those with a gap of over 6 eV were about 1.2 eV off. The work and the dipole are unchecked. About a fifth of the library was added after this comparison: most of its magnets, ordered alloys and semimetals, every crystal of over 24 atoms, and those with Pr, Nd or a noble gas.", "properties": {"valence offset": {"bar": "missed, with a mean error in a change of 0.92 eV, against a bar of 0.35 and 1.76 for predicting no change", "least_change_taken_as_resolved": "0.95 eV"}, "conduction offset": {"bar": "missed, with a mean error in a change of 0.70 eV, against a bar of 0.35 and 1.42 for predicting no change", "least_change_taken_as_resolved": "0.95 eV"}}}, "known_limit": "Our DFT code often warns that a k-mesh, which is shifted off Γ, lacks the crystal's symmetry. For 107 bulk crystals with that warning, the HSE06 gaps were within 0.1 eV of VASP's. Its effect on the slabs is untested.", "warnings": ["Nothing tests how far the two crystals would react in time, or whether this interface could be grown. Other faces, endings or oxygen contents can give very different values."], "substrate": {"formula": "LaTaO4", "space_group": "P2_1/c", "lattice_lengths_A": [7.617, 5.561, 7.799], "face": "(100)", "cells_in_the_ending": 1, "outer_planes_before_relaxing": "La₂O₂, O₂ at 0.3 Å, Ta₂O₂ at 1.6 Å, O₂ at 2.5 Å", "on_the_relaxed_bare_face": "each element's outermost atom lies at a depth of 0.0 Å for O, 0.6 Å for La and 1.4 Å for Ta", "hse06_gap_eV": 5.0, "r2scan_rvv10_gap_without_spin_orbit_coupling_eV": 3.98, "spin_orbit_coupling_included": true, "bare_ionisation_energy_eV": 7.08, "bare_electron_affinity_eV": 2.08}, "film": {"formula": "BaO", "space_group": "Fm-3m", "lattice_lengths_A": [5.516, 5.516, 5.516], "face": "(100)", "cells_in_the_ending": 1, "outer_planes_before_relaxing": "BaO, BaO at 2.8 Å", "on_the_relaxed_bare_face": "each element's outermost atom lies at a depth of 0.0 Å for Ba and 0.2 Å for O", "note": "The lattice lengths are the unstrained crystal's, and the bare levels the strained film's.", "hse06_gap_eV": 3.23, "r2scan_rvv10_gap_without_spin_orbit_coupling_eV": 2.27, "spin_orbit_coupling_included": true, "bare_ionisation_energy_eV": 3.85, "bare_electron_affinity_eV": 0.62}, "fit": "6 cells of BaO(100) on 2 of LaTaO₄(100), with [011] along [001], in 86.7 Å² and 228 atoms; the film is strained by +0.0% and −5.0% in the plane and +1.9% along its normal", "values": {"valence_offset_eV": 1.59, "conduction_offset_eV": -0.18, "work_of_separation_J_per_m2": 1.21, "shortest_distance_across_A": 2.31, "interface_dipole_eV": -1.64, "alignment": "straddling (type I), with the lower conduction edge in BaO and the higher valence edge in BaO"}, "standard_errors": {}, "definitions": {"valence_offset_eV": "The film's valence edge less the substrate's.", "conduction_offset_eV": "The film's conduction edge less the substrate's.", "work_of_separation_J_per_m2": "The energy to part the interface into two relaxed slabs, with the film still strained.", "shortest_distance_across_A": "The shortest distance between an atom of the substrate and one of the film.", "interface_dipole_eV": "How far joining raises the film's levels against the substrate's, from where a common vacuum level puts them."}, "search": ["the learned potential PET-MAD, with D3's dispersion, relaxed 32 placings, and has a work of separation of 1.26 J/m² for this one", "LaTaO₄ ends, before relaxing and in one cell of its face, in La₂O₂, O₂ at 0.3 Å, Ta₂O₂ at 1.6 Å, O₂ at 2.5 Å", "BaO ends, before relaxing and in one cell of its face, in BaO, BaO at 2.8 Å"], "other_endings": [], "bonding": "shortest distance across 2.31 Å (O–La, the film's atom first); contacts within 1.17 times their covalent radii and 0.7 Å of both atoms' shortest: O–La 3.5 per nm² at 2.31–2.34 Å, Ba–O 9.2 per nm² at 2.51–2.91 Å", "structure": {"cell_A": [[0.0, 7.799, 0.0], [-11.122, 0.0, 0.0], [0.0, 0.0, 53.76]], "symbols": "O O La La O O Ta Ta O O O O O O O O Ta Ta O O La La O O O O La La O O Ta Ta O O O O O O O O Ta Ta O O La La O O O O La La O O Ta Ta O O O O O O O O Ta Ta O O La La O O O O La La O O Ta Ta O O O O O O O O Ta Ta O O La La O O O O La La O O Ta Ta O O O O O O O O Ta Ta O O La La O O O O La La O O Ta Ta O O O O O O O O Ta Ta O O La La O O Ba O Ba O Ba O Ba O Ba O Ba O Ba O Ba O Ba O Ba O Ba O Ba O Ba O Ba O Ba O Ba O Ba O Ba O Ba O Ba O Ba O Ba O Ba O Ba O Ba O Ba O Ba O Ba O Ba O Ba O Ba O Ba O Ba O Ba O Ba O Ba O Ba O Ba O Ba O Ba O Ba O Ba O", "substrate_atoms": 144, "positions_from_the_learned_potential_A": [[-5.52, 1.83, 6.87], [-2.82, 5.72, 6.87], [-1.46, 3.58, 7.48], [-1.32, 7.48, 7.49], [-2.72, 1.55, 7.18], [-5.62, 5.45, 7.18], [-4.25, 1.71, 8.29], [-4.09, 5.61, 8.3], [-4.59, 7.57, 8.39], [-3.75, 3.67, 8.39], [-2.33, 6.16, 9.32], [-0.45, 2.25, 9.32], [-3.22, 1.47, 10.03], [-5.12, 5.38, 10.03], [-0.92, 0.03, 10.92], [-1.86, 3.93, 10.92], [-1.29, 5.82, 10.94], [-1.49, 1.92, 10.94], [-2.73, 6.1, 12.2], [-0.06, 2.2, 12.2], [-4.05, 4.0, 12.25], [-4.29, 0.1, 12.25], [-0.09, 5.78, 12.54], [-2.69, 1.88, 12.54], [-5.47, 0.25, 14.29], [-2.87, 4.15, 14.29], [-1.51, 2.03, 14.58], [-1.27, 5.93, 14.58], [-2.84, 7.74, 14.63], [-5.51, 3.84, 14.63], [-4.26, 0.18, 15.9], [-4.08, 4.08, 15.9], [-4.64, 6.01, 15.9], [-3.7, 2.11, 15.9], [-2.31, 4.61, 16.74], [-0.47, 0.71, 16.74], [-3.25, 7.71, 17.55], [-5.09, 3.81, 17.55], [-0.92, 6.32, 18.4], [-1.86, 2.42, 18.4], [-1.3, 4.35, 18.4], [-1.48, 0.45, 18.4], [-2.73, 4.59, 19.66], [-0.06, 0.69, 19.66], [-4.05, 2.49, 19.71], [-4.29, 6.39, 19.71], [-0.09, 4.27, 20.01], [-2.69, 0.37, 20.01], [-5.47, 6.54, 21.76], [-2.87, 2.64, 21.76], [-1.51, 0.52, 22.05], [-1.27, 4.42, 22.05], [-2.84, 6.23, 22.1], [-5.51, 2.33, 22.1], [-4.29, 6.48, 23.33], [-4.1, 2.55, 23.37], [-4.66, 4.51, 23.41], [-3.73, 0.61, 23.36], [-2.38, 3.1, 24.26], [-0.44, 6.98, 24.22], [-3.16, 6.17, 24.89], [-5.08, 2.35, 25.04], [-0.93, 4.72, 25.82], [-1.85, 0.81, 25.9], [-1.29, 2.72, 25.86], [-1.44, 6.62, 25.87], [-2.73, 3.0, 27.14], [-0.02, 6.86, 27.11], [-3.93, 0.86, 27.16], [-4.2, 4.71, 26.5], [-0.08, 2.7, 27.37], [-2.68, 6.42, 27.37], [-11.08, 1.83, 6.87], [-8.38, 5.72, 6.87], [-7.02, 3.58, 7.48], [-6.89, 7.48, 7.49], [-8.28, 1.55, 7.18], [-0.06, 5.45, 7.18], [-9.81, 1.71, 8.29], [-9.65, 5.61, 8.3], [-10.15, 7.57, 8.39], [-9.31, 3.67, 8.39], [-7.9, 6.16, 9.32], [-6.01, 2.25, 9.32], [-8.78, 1.47, 10.03], [-10.68, 5.38, 10.03], [-6.49, 0.03, 10.92], [-7.42, 3.93, 10.92], [-6.85, 5.82, 10.94], [-7.05, 1.92, 10.94], [-8.29, 6.1, 12.2], [-5.62, 2.2, 12.2], [-9.61, 4.0, 12.25], [-9.85, 0.1, 12.25], [-5.65, 5.78, 12.54], [-8.25, 1.88, 12.54], [-11.03, 0.25, 14.29], [-8.43, 4.15, 14.29], [-7.07, 2.03, 14.58], [-6.83, 5.93, 14.58], [-8.4, 7.74, 14.63], [-11.07, 3.84, 14.63], [-9.82, 0.18, 15.9], [-9.64, 4.08, 15.9], [-10.2, 6.01, 15.9], [-9.26, 2.11, 15.9], [-7.87, 4.61, 16.74], [-6.03, 0.71, 16.74], [-8.81, 7.71, 17.55], [-10.65, 3.81, 17.55], [-6.48, 6.32, 18.4], [-7.42, 2.42, 18.4], [-6.86, 4.35, 18.4], [-7.04, 0.45, 18.4], [-8.29, 4.59, 19.66], [-5.62, 0.69, 19.66], [-9.61, 2.49, 19.71], [-9.85, 6.39, 19.71], [-5.65, 4.27, 20.01], [-8.25, 0.37, 20.01], [-11.03, 6.54, 21.76], [-8.43, 2.64, 21.76], [-7.07, 0.52, 22.05], [-6.83, 4.42, 22.05], [-8.4, 6.23, 22.1], [-11.07, 2.33, 22.1], [-9.79, 6.47, 23.38], [-9.62, 2.56, 23.37], [-10.16, 4.49, 23.39], [-9.25, 0.59, 23.33], [-7.9, 2.93, 24.33], [-5.98, 6.93, 24.31], [-8.77, 6.23, 25.01], [-10.72, 2.18, 24.94], [-6.59, 4.7, 25.89], [-7.3, 0.81, 26.04], [-6.87, 2.73, 26.05], [-7.01, 6.64, 26.03], [-8.34, 2.95, 27.25], [-5.45, 6.73, 27.16], [-9.66, 0.87, 27.16], [-9.88, 4.78, 27.08], [-5.57, 2.75, 27.5], [-8.24, 6.56, 27.52], [-8.49, 2.81, 46.89], [-10.35, 4.75, 46.72], [-10.34, 4.76, 44.1], [-8.5, 2.81, 44.17], [-8.49, 2.81, 41.28], [-10.35, 4.76, 41.28], [-10.35, 4.76, 38.46], [-8.49, 2.81, 38.46], [-8.49, 2.81, 35.65], [-10.35, 4.76, 35.65], [-10.4, 4.76, 32.83], [-8.57, 2.85, 32.78], [-1.21, 2.86, 29.62], [-10.31, 4.8, 29.36], [-4.79, 2.81, 46.89], [-6.64, 4.75, 46.72], [-6.64, 4.76, 44.1], [-4.79, 2.81, 44.17], [-4.79, 2.81, 41.28], [-6.64, 4.76, 41.28], [-6.64, 4.76, 38.46], [-4.79, 2.81, 38.46], [-4.79, 2.81, 35.65], [-6.64, 4.76, 35.65], [-6.62, 4.76, 32.95], [-4.74, 2.78, 32.88], [-8.31, 2.82, 30.02], [-6.61, 4.77, 30.39], [-1.08, 2.81, 46.89], [-2.94, 4.75, 46.72], [-2.93, 4.76, 44.1], [-1.08, 2.81, 44.17], [-1.08, 2.81, 41.28], [-2.93, 4.76, 41.28], [-2.93, 4.76, 38.46], [-1.08, 2.81, 38.46], [-1.08, 2.81, 35.65], [-2.93, 4.76, 35.65], [-2.89, 4.77, 32.78], [-1.05, 2.76, 32.71], [-4.85, 2.86, 30.12], [-2.92, 4.77, 30.21], [-8.49, 6.71, 46.89], [-10.35, 0.85, 46.72], [-10.34, 0.86, 44.1], [-8.5, 6.71, 44.17], [-8.49, 6.71, 41.28], [-10.35, 0.86, 41.28], [-10.35, 0.86, 38.46], [-8.49, 6.71, 38.46], [-8.49, 6.71, 35.65], [-10.35, 0.86, 35.65], [-10.36, 0.87, 32.77], [-8.58, 6.67, 32.9], [-1.2, 6.69, 29.55], [-10.12, 0.85, 29.43], [-4.79, 6.71, 46.89], [-6.64, 0.85, 46.72], [-6.64, 0.86, 44.1], [-4.79, 6.71, 44.17], [-4.79, 6.71, 41.28], [-6.64, 0.86, 41.28], [-6.64, 0.86, 38.46], [-4.79, 6.71, 38.46], [-4.79, 6.71, 35.65], [-6.64, 0.86, 35.65], [-6.64, 0.85, 32.92], [-4.75, 6.74, 32.81], [-8.4, 6.68, 30.13], [-6.64, 0.84, 30.38], [-1.08, 6.71, 46.89], [-2.94, 0.85, 46.72], [-2.93, 0.86, 44.1], [-1.08, 6.71, 44.17], [-1.08, 6.71, 41.28], [-2.93, 0.86, 41.28], [-2.93, 0.86, 38.46], [-1.08, 6.71, 38.46], [-1.08, 6.71, 35.65], [-2.93, 0.86, 35.65], [-2.92, 0.85, 32.87], [-1.05, 6.77, 32.72], [-4.89, 6.62, 30.03], [-3.17, 0.89, 29.32]], "relaxed_positions_A": [[-5.52, 1.83, 6.87], [-2.82, 5.72, 6.87], [-1.46, 3.58, 7.48], [-1.32, 7.48, 7.49], [-2.72, 1.55, 7.18], [-5.62, 5.45, 7.18], [-4.25, 1.71, 8.29], [-4.09, 5.61, 8.3], [-4.59, 7.57, 8.39], [-3.75, 3.67, 8.39], [-2.33, 6.16, 9.32], [-0.45, 2.25, 9.32], [-3.22, 1.47, 10.03], [-5.12, 5.38, 10.03], [-0.92, 0.03, 10.92], [-1.86, 3.93, 10.92], [-1.29, 5.82, 10.94], [-1.49, 1.92, 10.94], [-2.73, 6.1, 12.2], [-0.06, 2.2, 12.2], [-4.05, 4.0, 12.25], [-4.29, 0.1, 12.25], [-0.09, 5.78, 12.54], [-2.69, 1.88, 12.54], [-5.47, 0.25, 14.29], [-2.87, 4.15, 14.29], [-1.51, 2.03, 14.58], [-1.27, 5.93, 14.58], [-2.84, 7.74, 14.63], [-5.51, 3.84, 14.63], [-4.26, 0.18, 15.9], [-4.08, 4.08, 15.9], [-4.64, 6.01, 15.9], [-3.7, 2.11, 15.9], [-2.31, 4.61, 16.74], [-0.47, 0.71, 16.74], [-3.25, 7.71, 17.55], [-5.09, 3.81, 17.55], [-0.92, 6.32, 18.4], [-1.86, 2.42, 18.4], [-1.3, 4.35, 18.4], [-1.48, 0.45, 18.4], [-2.73, 4.59, 19.66], [-0.06, 0.69, 19.66], [-4.05, 2.49, 19.71], [-4.29, 6.39, 19.71], [-0.09, 4.27, 20.01], [-2.69, 0.37, 20.01], [-5.47, 6.54, 21.76], [-2.87, 2.64, 21.76], [-1.51, 0.52, 22.05], [-1.27, 4.42, 22.05], [-2.84, 6.23, 22.1], [-5.51, 2.33, 22.1], [-4.29, 6.5, 23.33], [-4.1, 2.56, 23.37], [-4.66, 4.51, 23.44], [-3.73, 0.61, 23.37], [-2.37, 3.11, 24.27], [-0.44, 6.98, 24.22], [-3.15, 6.19, 24.89], [-5.07, 2.36, 25.04], [-0.92, 4.72, 25.81], [-1.84, 0.82, 25.9], [-1.28, 2.73, 25.88], [-1.44, 6.63, 25.88], [-2.73, 3.0, 27.15], [-0.02, 6.86, 27.13], [-3.94, 0.86, 27.15], [-4.21, 4.69, 26.46], [-0.07, 2.7, 27.39], [-2.69, 6.41, 27.37], [-11.08, 1.83, 6.87], [-8.38, 5.72, 6.87], [-7.02, 3.58, 7.48], [-6.89, 7.48, 7.49], [-8.28, 1.55, 7.18], [-0.06, 5.45, 7.18], [-9.81, 1.71, 8.29], [-9.65, 5.61, 8.3], [-10.15, 7.57, 8.39], [-9.31, 3.67, 8.39], [-7.9, 6.16, 9.32], [-6.01, 2.25, 9.32], [-8.78, 1.47, 10.03], [-10.68, 5.38, 10.03], [-6.49, 0.03, 10.92], [-7.42, 3.93, 10.92], [-6.85, 5.82, 10.94], [-7.05, 1.92, 10.94], [-8.29, 6.1, 12.2], [-5.62, 2.2, 12.2], [-9.61, 4.0, 12.25], [-9.85, 0.1, 12.25], [-5.65, 5.78, 12.54], [-8.25, 1.88, 12.54], [-11.03, 0.25, 14.29], [-8.43, 4.15, 14.29], [-7.07, 2.03, 14.58], [-6.83, 5.93, 14.58], [-8.4, 7.74, 14.63], [-11.07, 3.84, 14.63], [-9.82, 0.18, 15.9], [-9.64, 4.08, 15.9], [-10.2, 6.01, 15.9], [-9.26, 2.11, 15.9], [-7.87, 4.61, 16.74], [-6.03, 0.71, 16.74], [-8.81, 7.71, 17.55], [-10.65, 3.81, 17.55], [-6.48, 6.32, 18.4], [-7.42, 2.42, 18.4], [-6.86, 4.35, 18.4], [-7.04, 0.45, 18.4], [-8.29, 4.59, 19.66], [-5.62, 0.69, 19.66], [-9.61, 2.49, 19.71], [-9.85, 6.39, 19.71], [-5.65, 4.27, 20.01], [-8.25, 0.37, 20.01], [-11.03, 6.54, 21.76], [-8.43, 2.64, 21.76], [-7.07, 0.52, 22.05], [-6.83, 4.42, 22.05], [-8.4, 6.23, 22.1], [-11.07, 2.33, 22.1], [-9.8, 6.47, 23.38], [-9.62, 2.56, 23.37], [-10.16, 4.48, 23.4], [-9.25, 0.58, 23.34], [-7.89, 2.94, 24.32], [-5.99, 6.92, 24.31], [-8.79, 6.23, 25.02], [-10.71, 2.2, 24.95], [-6.59, 4.69, 25.89], [-7.31, 0.8, 26.03], [-6.87, 2.72, 26.05], [-7.02, 6.64, 26.03], [-8.34, 2.94, 27.25], [-5.46, 6.73, 27.15], [-9.66, 0.87, 27.15], [-9.88, 4.78, 27.09], [-5.58, 2.74, 27.51], [-8.24, 6.56, 27.53], [-8.49, 2.81, 46.9], [-10.35, 4.75, 46.72], [-10.35, 4.76, 44.1], [-8.5, 2.81, 44.17], [-8.5, 2.81, 41.28], [-10.35, 4.76, 41.28], [-10.35, 4.76, 38.47], [-8.5, 2.81, 38.47], [-8.5, 2.81, 35.66], [-10.35, 4.76, 35.66], [-10.4, 4.76, 32.81], [-8.57, 2.86, 32.8], [-1.21, 2.85, 29.63], [-10.31, 4.8, 29.39], [-4.79, 2.81, 46.9], [-6.64, 4.75, 46.72], [-6.64, 4.76, 44.1], [-4.79, 2.81, 44.17], [-4.79, 2.81, 41.28], [-6.64, 4.76, 41.28], [-6.64, 4.76, 38.47], [-4.79, 2.81, 38.47], [-4.79, 2.81, 35.66], [-6.64, 4.76, 35.66], [-6.62, 4.76, 32.95], [-4.74, 2.78, 32.9], [-8.32, 2.82, 30.0], [-6.63, 4.77, 30.41], [-1.08, 2.81, 46.9], [-2.94, 4.75, 46.72], [-2.93, 4.76, 44.1], [-1.08, 2.81, 44.17], [-1.08, 2.81, 41.28], [-2.93, 4.76, 41.28], [-2.93, 4.76, 38.47], [-1.08, 2.81, 38.47], [-1.08, 2.81, 35.66], [-2.93, 4.76, 35.66], [-2.89, 4.78, 32.79], [-1.05, 2.75, 32.76], [-4.85, 2.86, 30.11], [-2.92, 4.76, 30.24], [-8.49, 6.71, 46.9], [-10.35, 0.85, 46.72], [-10.35, 0.86, 44.1], [-8.5, 6.71, 44.17], [-8.5, 6.71, 41.28], [-10.35, 0.86, 41.28], [-10.35, 0.86, 38.47], [-8.5, 6.71, 38.47], [-8.5, 6.71, 35.66], [-10.35, 0.86, 35.66], [-10.35, 0.87, 32.77], [-8.57, 6.67, 32.92], [-1.2, 6.69, 29.56], [-10.12, 0.85, 29.44], [-4.79, 6.71, 46.9], [-6.64, 0.85, 46.72], [-6.64, 0.86, 44.1], [-4.79, 6.71, 44.17], [-4.79, 6.71, 41.28], [-6.64, 0.86, 41.28], [-6.64, 0.86, 38.47], [-4.79, 6.71, 38.47], [-4.79, 6.71, 35.66], [-6.64, 0.86, 35.66], [-6.64, 0.85, 32.92], [-4.74, 6.74, 32.84], [-8.42, 6.69, 30.14], [-6.63, 0.84, 30.39], [-1.08, 6.71, 46.9], [-2.94, 0.85, 46.72], [-2.93, 0.86, 44.1], [-1.08, 6.71, 44.17], [-1.08, 6.71, 41.28], [-2.93, 0.86, 41.28], [-2.93, 0.86, 38.47], [-1.08, 6.71, 38.47], [-1.08, 6.71, 35.66], [-2.93, 0.86, 35.66], [-2.92, 0.85, 32.85], [-1.04, 6.77, 32.76], [-4.89, 6.62, 29.99], [-3.18, 0.89, 29.34]], "largest_force_eV_per_A": 0.052}, "run_times": ["structure search with the learned potential PET-MAD and D3 (228 atoms): 484 s on 16 vCPUs (AMD EPYC).", "r²SCAN+rVV10 potentials and edges of a bulk crystal in our DFT code, 2 runs (2 to 24 atoms): 4 to 8 s each on 16 vCPUs (AMD EPYC).", "HSE06 band edges of a bulk crystal in our DFT code (24 atoms): 14 s on 60 vCPUs (AMD EPYC).", "HSE06 band edges of a bulk crystal in our DFT code (2 atoms): 5 s on 16 vCPUs (AMD EPYC).", "r²SCAN+rVV10 relaxation of a slab in our DFT code, 3 runs (84 to 228 atoms): 57 to 611 s each on 16 vCPUs (AMD EPYC, Intel Xeon).", "r²SCAN+rVV10 single point of a slab in our DFT code, 3 runs (84 to 228 atoms): 49 to 451 s each on 16 vCPUs (AMD EPYC)."]}